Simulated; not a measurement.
{"material": "P4mm PbTiO₃(100) on R3m MoS₂(0001)", "family": "junctions of semiconductors and insulators", "design": {"substrate": "MoS2 R3m", "film": "PbTiO3", "fit": 1}, "method": "One abrupt interface between two stoichiometric slabs in vacuum, at 0 K, with the film strained to the substrate. Indices are on the axes of each space group's standard setting. Each crystal was relaxed beforehand in r²SCAN+rVV10 in VASP. The learned potential PET-MAD ranked its faces and endings, and with D3 chose the arrangement, and but for magnetic metals and some other magnets set the film's thinning and inner displacements and each slab's far face, which DFT holds as they are. r²SCAN+rVV10 in our DFT code (PAW, 480 eV, dipole correction) relaxed up to 6 Å on each side of the interface, and the same atoms of each slab alone, for up to three pairs of endings. The values are those of the pair with the highest work of separation less the cost of its two cuts, which is the potential's less what the bare slabs gain in DFT. Band edges are those of the unstrained bulk crystals in HSE06, plus any spin–orbit shift from r²SCAN in VASP, lined up by the atoms' potentials in each slab's middle, and followed to the interface along any field there.", "check_against_measurements": {"summary": "The valence offsets were compared with published measurements on 103 pairs, whatever face was measured, and the conduction offsets on 40, many of them derived from measured gaps. They were 0.91 and 0.93 eV off (root mean square). Half of the valence offsets were within 0.38 eV, but 19 missed by over 1 eV, and the worst by 3.9 eV. Sorted afterwards, those with a face that is said to be made neutral by a partly filled plane, or with a warning of a field, did no better than predicting no change, and those with a gap of over 6 eV were about 1.2 eV off. The work and the dipole are unchecked. About a fifth of the library was added after this comparison: most of its magnets, ordered alloys and semimetals, every crystal of over 24 atoms, and those with Pr, Nd or a noble gas.", "properties": {"valence offset": {"bar": "missed, with a mean error in a change of 0.92 eV, against a bar of 0.35 and 1.76 for predicting no change", "least_change_taken_as_resolved": "0.95 eV"}, "conduction offset": {"bar": "missed, with a mean error in a change of 0.70 eV, against a bar of 0.35 and 1.42 for predicting no change", "least_change_taken_as_resolved": "0.95 eV"}}}, "known_limit": "Our DFT code often warns that a k-mesh, which is shifted off Γ, lacks the crystal's symmetry. For 107 bulk crystals with that warning, the HSE06 gaps were within 0.1 eV of VASP's. Its effect on the slabs is untested.", "warnings": ["Nothing tests how far the two crystals would react in time, or whether this interface could be grown. Other faces, endings or oxygen contents can give very different values."], "caution": "Some of these results are doubtful; see the notes after them.", "substrate": {"formula": "MoS2", "space_group": "R3m", "lattice_lengths_A": [3.178, 3.178, 18.608], "face": "(0001)", "cells_in_the_ending": 1, "outer_planes_before_relaxing": "S, Mo at 1.6 Å", "on_the_relaxed_bare_face": "each element's outermost atom lies at a depth of 0.0 Å for S and 1.6 Å for Mo", "hse06_gap_eV": 1.41, "r2scan_rvv10_gap_without_spin_orbit_coupling_eV": 1.02, "spin_orbit_coupling_included": true, "bare_ionisation_energy_eV": 5.74, "bare_electron_affinity_eV": 4.33}, "film": {"formula": "PbTiO3", "space_group": "P4mm", "lattice_lengths_A": [3.895, 3.895, 4.133], "face": "(100)", "cells_in_the_ending": 1, "outer_planes_before_relaxing": "TiO₂, PbO at 1.9 Å", "on_the_relaxed_bare_face": "each element's outermost atom lies at a depth of 0.0 Å for O, 0.1 Å for Ti and 1.8 Å for Pb", "note": "The lattice lengths are the unstrained crystal's, and the bare levels the strained film's.", "hse06_gap_eV": 2.86, "r2scan_rvv10_gap_without_spin_orbit_coupling_eV": 2.0, "spin_orbit_coupling_included": true, "bare_ionisation_energy_eV": 6.19, "bare_electron_affinity_eV": 3.34}, "fit": "5 cells of PbTiO₃(100) on 9 of MoS₂(0001), with [011] along [10-10], in 78.7 Å² and 233 atoms; the film is strained by +2.4% and −4.5% in the plane and +0.9% along its normal", "values": {"valence_offset_eV": -0.21, "conduction_offset_eV": 1.24, "work_of_separation_J_per_m2": 0.51, "shortest_distance_across_A": 2.84, "interface_dipole_eV": 0.25, "alignment": "straddling (type I), with the lower conduction edge in MoS₂ and the higher valence edge in MoS₂"}, "standard_errors": {}, "definitions": {"valence_offset_eV": "The film's valence edge less the substrate's.", "conduction_offset_eV": "The film's conduction edge less the substrate's.", "work_of_separation_J_per_m2": "The energy to part the interface into two relaxed slabs, with the film still strained.", "shortest_distance_across_A": "The shortest distance between an atom of the substrate and one of the film.", "interface_dipole_eV": "How far joining raises the film's levels against the substrate's, from where a common vacuum level puts them."}, "search": ["the learned potential PET-MAD, with D3's dispersion, relaxed 32 placings of 2 pairs of endings, and has a work of separation of 0.67 J/m² for this one", "MoS₂ ends, before relaxing and in one cell of its face, in S, Mo at 1.6 Å", "PbTiO₃ ends, before relaxing and in one cell of its face, in TiO₂, PbO at 1.9 Å"], "other_endings": ["in the same DFT with PbTiO₃ ending in PbO, TiO₂ at 1.9 Å, which ranks 0.13 J/m² behind: valence offset +0.49 eV, conduction offset +1.94 eV, dipole −0.12 eV and work of separation 0.38 J/m², with a bare ionisation energy of 5.13 eV for PbTiO₃ and O–S nearest across (its joined cell's furthest atom, of O, moved 0.25 Å; less sure, for a slab that may have changed form)"], "bonding": "shortest distance across 2.84 Å (Ti–S, the film's atom first); contacts within 1.17 times their covalent radii and 0.7 Å of both atoms' shortest: Ti–S 5.1 per nm² at 2.84–3.07 Å", "structure": {"cell_A": [[0.0, 5.504, 0.0], [-14.299, -2.752, 0.0], [0.0, 0.0, 56.0]], "symbols": "S Mo S S Mo S S Mo S S Mo S S Mo S S Mo S S Mo S S Mo S S Mo S S Mo S S Mo S S Mo S S Mo S S Mo S S Mo S S Mo S S Mo S S Mo S S Mo S S Mo S S Mo S S Mo S S Mo S S Mo S S Mo S S Mo S S Mo S S Mo S S Mo S S Mo S S Mo S S Mo S S Mo S S Mo S S Mo S S Mo S Pb O Ti O O Pb O Ti O O Pb O Ti O O Pb O Ti O O Pb O Ti O O Pb O Ti O O Pb O Ti O O Pb O Ti O O Pb O Ti O O Pb O Ti O O Pb O Ti O O Pb O Ti O O Pb O Ti O O Pb O Ti O O Pb O Ti O O Pb O Ti O O Pb O Ti O O Pb O Ti O O Pb O Ti O O Pb O Ti O O Pb O Ti O O Pb O Ti O O Pb O Ti O O Pb O Ti O O Pb O Ti O O", "substrate_atoms": 108, "positions_from_the_learned_potential_A": [[-11.12, 0.93, 7.05], [-11.12, 2.76, 8.6], [-11.12, 0.93, 10.15], [-12.71, 0.0, 13.19], [-12.71, 1.83, 14.74], [-12.71, 0.0, 16.3], [-12.71, 1.83, 19.39], [-11.12, 0.92, 20.95], [-12.71, 1.83, 22.5], [-11.1, 0.91, 25.52], [-11.12, 2.74, 27.07], [-11.15, 0.91, 28.61], [-7.95, 0.93, 7.05], [-7.95, 2.76, 8.6], [-7.95, 0.93, 10.15], [-9.53, 0.0, 13.19], [-9.53, 1.83, 14.74], [-9.53, 0.0, 16.3], [-9.53, 1.83, 19.39], [-7.94, 0.92, 20.95], [-9.53, 1.83, 22.5], [-7.94, 0.9, 25.51], [-7.92, 2.74, 27.06], [-7.91, 0.91, 28.6], [-9.53, -1.83, 7.05], [-9.54, 0.01, 8.6], [-9.53, -1.82, 10.15], [-11.12, 2.75, 13.19], [-11.12, -0.92, 14.74], [-11.12, 2.75, 16.3], [-11.12, -0.92, 19.39], [-9.53, 3.67, 20.95], [-11.12, -0.92, 22.5], [-9.52, 3.66, 25.53], [-9.52, -0.01, 27.09], [-9.51, 3.65, 28.62], [-4.77, 0.93, 7.05], [-4.77, 2.76, 8.6], [-4.77, 0.93, 10.15], [-6.36, 0.0, 13.19], [-6.36, 1.83, 14.74], [-6.36, 0.0, 16.3], [-6.36, 1.83, 19.39], [-4.77, 0.92, 20.95], [-6.36, 1.83, 22.5], [-4.75, 0.9, 25.5], [-4.77, 2.74, 27.06], [-4.77, 0.91, 28.6], [-6.36, 3.68, 7.05], [-6.36, 0.01, 8.6], [-6.36, 3.68, 10.15], [-7.94, 2.75, 13.19], [-7.94, -0.92, 14.74], [-7.94, 2.75, 16.3], [-7.94, -0.92, 19.39], [-6.36, 3.67, 20.95], [-7.94, -0.92, 22.5], [-6.35, 3.65, 25.49], [-6.34, -0.02, 27.04], [-6.34, 3.66, 28.61], [-1.59, 0.93, 7.05], [-1.59, 2.76, 8.6], [-1.59, 0.93, 10.15], [-3.18, 0.0, 13.19], [-3.18, 1.83, 14.74], [-3.18, 0.0, 16.3], [-3.18, 1.83, 19.39], [-1.59, 0.92, 20.95], [-3.18, 1.83, 22.5], [-1.58, 0.91, 25.52], [-1.58, 2.74, 27.07], [-1.54, 0.9, 28.61], [-3.18, 3.68, 7.05], [-3.18, 0.01, 8.6], [-3.18, 3.68, 10.15], [-4.77, 2.75, 13.19], [-4.77, 4.59, 14.74], [-4.77, 2.75, 16.3], [-4.77, -0.92, 19.39], [-3.18, 3.67, 20.95], [-4.77, -0.92, 22.5], [-3.17, 3.66, 25.52], [-3.17, -0.01, 27.08], [-3.19, 3.65, 28.63], [-12.71, -1.83, 7.05], [-12.71, 0.01, 8.6], [-12.71, -1.82, 10.15], [-0.0, 0.0, 13.19], [-0.0, 1.83, 14.74], [-14.3, -2.75, 16.3], [-0.0, 1.83, 19.39], [-12.71, -1.83, 20.95], [-14.3, -0.92, 22.5], [-12.69, -1.85, 25.49], [-12.71, -0.02, 27.04], [-12.7, -1.84, 28.6], [-0.0, 3.68, 7.05], [-0.0, 0.01, 8.6], [-0.0, 3.68, 10.15], [-1.59, 2.75, 13.19], [-1.59, 4.59, 14.74], [-1.59, 2.75, 16.3], [-1.59, 4.59, 19.39], [-0.0, 3.67, 20.95], [-1.59, 4.59, 22.5], [-14.3, 0.9, 25.49], [-14.28, 2.73, 27.05], [-14.29, 0.91, 28.6], [-9.77, 0.9, 48.93], [-9.17, 3.63, 48.95], [-9.44, 3.65, 47.1], [-10.61, 2.2, 47.08], [-7.75, 2.31, 47.08], [-9.62, 0.91, 45.05], [-9.16, 3.63, 45.08], [-9.44, 3.66, 43.13], [-10.61, 2.22, 43.13], [-7.77, 2.27, 43.13], [-9.59, 0.91, 41.17], [-9.17, 3.63, 41.17], [-9.44, 3.66, 39.2], [-10.61, 2.22, 39.2], [-7.77, 2.27, 39.2], [-9.59, 0.91, 37.24], [-9.17, 3.63, 37.24], [-9.45, 3.64, 35.29], [-10.63, 2.24, 35.3], [-7.77, 2.27, 35.3], [-9.53, 0.89, 33.2], [-9.19, 3.64, 33.33], [-9.45, 3.63, 31.47], [-10.63, 2.25, 31.42], [-7.77, 2.27, 31.42], [-1.19, 3.65, 48.93], [-0.59, 0.88, 48.95], [-0.86, 0.89, 47.1], [-2.03, 4.95, 47.08], [-13.47, 2.31, 47.08], [-1.04, 3.67, 45.05], [-0.58, 0.87, 45.08], [-0.86, 0.9, 43.13], [-2.03, 4.97, 43.13], [-13.49, 2.27, 43.13], [-1.01, 3.66, 41.17], [-0.59, 0.88, 41.17], [-0.86, 0.9, 39.2], [-2.03, 4.97, 39.2], [-13.49, 2.27, 39.2], [-1.01, 3.66, 37.24], [-0.59, 0.88, 37.24], [-0.87, 0.89, 35.3], [-2.05, 4.99, 35.3], [-13.49, 2.27, 35.3], [-0.95, 3.65, 33.2], [-0.6, 0.88, 33.32], [-0.88, 0.89, 31.48], [-2.05, 5.0, 31.42], [-13.48, 2.26, 31.38], [-12.63, -1.85, 48.93], [-12.03, 0.88, 48.95], [-12.3, 0.89, 47.1], [-13.47, -0.55, 47.08], [-10.61, -0.44, 47.08], [-12.47, -1.84, 45.05], [-12.02, 0.87, 45.08], [-12.3, 0.9, 43.13], [-13.47, -0.54, 43.13], [-10.63, -0.48, 43.13], [-12.45, -1.84, 41.17], [-12.03, 0.88, 41.17], [-12.3, 0.9, 39.2], [-13.47, -0.54, 39.2], [-10.63, -0.48, 39.2], [-12.45, -1.84, 37.24], [-12.03, 0.88, 37.24], [-12.31, 0.89, 35.3], [-13.49, -0.52, 35.31], [-10.63, -0.48, 35.3], [-12.38, -1.86, 33.17], [-12.06, 0.88, 33.32], [-12.3, 0.88, 31.48], [-13.5, -0.5, 31.38], [-10.64, -0.5, 31.42], [-6.91, 3.65, 48.93], [-6.31, 0.88, 48.95], [-6.58, 0.89, 47.1], [-7.75, -0.55, 47.08], [-4.89, -0.44, 47.08], [-6.76, 3.67, 45.05], [-6.3, 0.87, 45.08], [-6.58, 0.9, 43.13], [-7.75, -0.54, 43.13], [-4.91, -0.48, 43.13], [-6.73, 3.66, 41.17], [-6.31, 0.88, 41.17], [-6.58, 0.9, 39.2], [-7.75, -0.54, 39.2], [-4.91, -0.48, 39.2], [-6.73, 3.66, 37.24], [-6.31, 0.88, 37.24], [-6.59, 0.89, 35.3], [-7.77, -0.51, 35.31], [-4.92, -0.48, 35.3], [-6.67, 3.64, 33.19], [-6.34, 0.88, 33.32], [-6.59, 0.89, 31.49], [-7.77, -0.5, 31.41], [-4.92, -0.49, 31.39], [-4.05, 0.9, 48.93], [-3.45, 3.63, 48.95], [-3.72, 3.65, 47.1], [-4.89, 2.2, 47.08], [-2.03, 2.31, 47.08], [-3.9, 0.91, 45.05], [-3.44, 3.63, 45.08], [-3.72, 3.66, 43.13], [-4.89, 2.22, 43.13], [-2.05, 2.27, 43.13], [-3.87, 0.91, 41.17], [-3.45, 3.63, 41.17], [-3.72, 3.66, 39.2], [-4.89, 2.22, 39.2], [-2.05, 2.27, 39.2], [-3.87, 0.91, 37.24], [-3.45, 3.63, 37.24], [-3.74, 3.65, 35.3], [-4.91, 2.24, 35.3], [-2.05, 2.27, 35.29], [-3.8, 0.91, 33.18], [-3.48, 3.64, 33.33], [-3.72, 3.65, 31.47], [-4.92, 2.27, 31.41], [-2.07, 2.26, 31.43]], "relaxed_positions_A": [[-11.12, 0.93, 7.05], [-11.12, 2.76, 8.6], [-11.12, 0.93, 10.15], [-12.71, 0.0, 13.19], [-12.71, 1.83, 14.74], [-12.71, 0.0, 16.3], [-12.71, 1.83, 19.39], [-11.12, 0.92, 20.95], [-12.71, 1.83, 22.5], [-11.12, 0.9, 25.56], [-11.12, 2.74, 27.11], [-11.15, 0.9, 28.67], [-7.95, 0.93, 7.05], [-7.95, 2.76, 8.6], [-7.95, 0.93, 10.15], [-9.53, 0.0, 13.19], [-9.53, 1.83, 14.74], [-9.53, 0.0, 16.3], [-9.53, 1.83, 19.39], [-7.94, 0.92, 20.95], [-9.53, 1.83, 22.5], [-7.95, 0.9, 25.55], [-7.93, 2.74, 27.1], [-7.93, 0.91, 28.65], [-9.53, -1.83, 7.05], [-9.54, 0.01, 8.6], [-9.53, -1.82, 10.15], [-11.12, 2.75, 13.19], [-11.12, -0.92, 14.74], [-11.12, 2.75, 16.3], [-11.12, -0.92, 19.39], [-9.53, 3.67, 20.95], [-11.12, -0.92, 22.5], [-9.53, 3.66, 25.57], [-9.53, -0.01, 27.13], [-9.52, 3.65, 28.67], [-4.77, 0.93, 7.05], [-4.77, 2.76, 8.6], [-4.77, 0.93, 10.15], [-6.36, 0.0, 13.19], [-6.36, 1.83, 14.74], [-6.36, 0.0, 16.3], [-6.36, 1.83, 19.39], [-4.77, 0.92, 20.95], [-6.36, 1.83, 22.5], [-4.76, 0.9, 25.55], [-4.78, 2.74, 27.1], [-4.78, 0.91, 28.65], [-6.36, 3.68, 7.05], [-6.36, 0.01, 8.6], [-6.36, 3.68, 10.15], [-7.94, 2.75, 13.19], [-7.94, -0.92, 14.74], [-7.94, 2.75, 16.3], [-7.94, -0.92, 19.39], [-6.36, 3.67, 20.95], [-7.94, -0.92, 22.5], [-6.35, 3.65, 25.54], [-6.35, -0.02, 27.09], [-6.35, 3.66, 28.66], [-1.59, 0.93, 7.05], [-1.59, 2.76, 8.6], [-1.59, 0.93, 10.15], [-3.18, 0.0, 13.19], [-3.18, 1.83, 14.74], [-3.18, 0.0, 16.3], [-3.18, 1.83, 19.39], [-1.59, 0.92, 20.95], [-3.18, 1.83, 22.5], [-1.59, 0.91, 25.56], [-1.59, 2.74, 27.12], [-1.55, 0.9, 28.66], [-3.18, 3.68, 7.05], [-3.18, 0.01, 8.6], [-3.18, 3.68, 10.15], [-4.77, 2.75, 13.19], [-4.77, 4.59, 14.74], [-4.77, 2.75, 16.3], [-4.77, -0.92, 19.39], [-3.18, 3.67, 20.95], [-4.77, -0.92, 22.5], [-3.18, 3.66, 25.57], [-3.18, -0.01, 27.13], [-3.2, 3.65, 28.67], [-12.71, -1.83, 7.05], [-12.71, 0.01, 8.6], [-12.71, -1.82, 10.15], [0.0, 0.0, 13.19], [0.0, 1.83, 14.74], [-14.3, -2.75, 16.3], [0.0, 1.83, 19.39], [-12.71, -1.83, 20.95], [-14.3, -0.92, 22.5], [-12.7, -1.85, 25.54], [-12.72, -0.02, 27.09], [-12.71, -1.85, 28.66], [-0.0, 3.68, 7.05], [-0.0, 0.01, 8.6], [-0.0, 3.68, 10.15], [-1.59, 2.75, 13.19], [-1.59, 4.59, 14.74], [-1.59, 2.75, 16.3], [-1.59, 4.59, 19.39], [0.0, 3.67, 20.95], [-1.59, 4.59, 22.5], [-14.31, 0.9, 25.54], [-14.28, 2.73, 27.09], [-14.3, 0.91, 28.65], [-9.78, 0.91, 48.96], [-9.17, 3.64, 48.99], [-9.45, 3.65, 47.13], [-10.61, 2.21, 47.11], [-7.76, 2.32, 47.11], [-9.62, 0.92, 45.08], [-9.16, 3.63, 45.11], [-9.45, 3.66, 43.16], [-10.62, 2.22, 43.16], [-7.78, 2.28, 43.16], [-9.6, 0.91, 41.2], [-9.17, 3.64, 41.2], [-9.45, 3.66, 39.23], [-10.62, 2.22, 39.23], [-7.78, 2.28, 39.23], [-9.6, 0.91, 37.27], [-9.17, 3.64, 37.27], [-9.46, 3.65, 35.34], [-10.64, 2.25, 35.32], [-7.78, 2.28, 35.32], [-9.52, 0.9, 33.24], [-9.19, 3.65, 33.35], [-9.44, 3.65, 31.51], [-10.63, 2.27, 31.43], [-7.77, 2.28, 31.42], [-1.2, 3.66, 48.96], [-0.59, 0.88, 48.99], [-0.87, 0.9, 47.13], [-2.03, 4.96, 47.11], [-13.48, 2.32, 47.11], [-1.04, 3.67, 45.08], [-0.58, 0.88, 45.11], [-0.87, 0.91, 43.16], [-2.04, 4.97, 43.16], [-13.5, 2.28, 43.16], [-1.02, 3.67, 41.2], [-0.6, 0.89, 41.2], [-0.87, 0.91, 39.23], [-2.04, 4.97, 39.23], [-13.5, 2.28, 39.23], [-1.02, 3.67, 37.27], [-0.6, 0.89, 37.27], [-0.88, 0.9, 35.34], [-2.06, 5.0, 35.31], [-13.5, 2.28, 35.32], [-0.94, 3.65, 33.23], [-0.6, 0.89, 33.34], [-0.87, 0.9, 31.51], [-2.06, 5.02, 31.43], [-13.49, 2.27, 31.39], [-12.64, -1.84, 48.96], [-12.03, 0.88, 48.99], [-12.31, 0.9, 47.13], [-13.47, -0.54, 47.11], [-10.62, -0.44, 47.11], [-12.48, -1.83, 45.08], [-12.02, 0.88, 45.11], [-12.31, 0.91, 43.16], [-13.48, -0.53, 43.16], [-10.64, -0.48, 43.16], [-12.46, -1.84, 41.2], [-12.03, 0.89, 41.2], [-12.31, 0.91, 39.23], [-13.48, -0.53, 39.23], [-10.64, -0.48, 39.23], [-12.46, -1.84, 37.27], [-12.03, 0.89, 37.27], [-12.32, 0.9, 35.34], [-13.5, -0.5, 35.33], [-10.64, -0.47, 35.31], [-12.38, -1.85, 33.2], [-12.07, 0.89, 33.34], [-12.29, 0.9, 31.52], [-13.49, -0.49, 31.39], [-10.63, -0.48, 31.43], [-6.92, 3.66, 48.96], [-6.31, 0.88, 48.99], [-6.59, 0.9, 47.13], [-7.75, -0.54, 47.11], [-4.9, -0.44, 47.11], [-6.76, 3.67, 45.08], [-6.3, 0.88, 45.11], [-6.59, 0.91, 43.16], [-7.76, -0.53, 43.16], [-4.92, -0.48, 43.16], [-6.74, 3.67, 41.2], [-6.31, 0.89, 41.2], [-6.59, 0.91, 39.23], [-7.76, -0.53, 39.23], [-4.92, -0.48, 39.23], [-6.74, 3.67, 37.27], [-6.31, 0.89, 37.27], [-6.6, 0.9, 35.35], [-7.78, -0.5, 35.32], [-4.92, -0.47, 35.32], [-6.66, 3.65, 33.22], [-6.34, 0.89, 33.35], [-6.58, 0.9, 31.53], [-7.77, -0.49, 31.42], [-4.92, -0.48, 31.4], [-4.06, 0.91, 48.96], [-3.45, 3.64, 48.99], [-3.73, 3.65, 47.13], [-4.89, 2.21, 47.11], [-2.04, 2.32, 47.11], [-3.9, 0.92, 45.08], [-3.44, 3.63, 45.11], [-3.73, 3.66, 43.16], [-4.9, 2.22, 43.16], [-2.06, 2.28, 43.16], [-3.88, 0.91, 41.2], [-3.46, 3.64, 41.2], [-3.73, 3.66, 39.23], [-4.9, 2.22, 39.23], [-2.06, 2.28, 39.23], [-3.88, 0.91, 37.27], [-3.46, 3.64, 37.27], [-3.74, 3.65, 35.34], [-4.92, 2.25, 35.32], [-2.06, 2.28, 35.31], [-3.79, 0.9, 33.22], [-3.48, 3.65, 33.35], [-3.72, 3.65, 31.51], [-4.92, 2.27, 31.41], [-2.06, 2.27, 31.44]], "largest_force_eV_per_A": 0.065}, "notes_on_the_results": {"warnings": ["In the joined cell, through much of the slab of PbTiO₃, some distances between neighbours have changed by about 0.3 Å beyond any strain, so it may no longer have the structure that is named."]}, "run_times": ["structure search with the learned potential PET-MAD and D3 (233 atoms): 445 s on 16 vCPUs (AMD EPYC).", "r²SCAN+rVV10 potentials and edges of a bulk crystal in our DFT code, 2 runs (3 to 5 atoms): 4 to 9 s each on 16 vCPUs (AMD EPYC).", "HSE06 band edges of a bulk crystal in our DFT code, 2 runs (3 to 5 atoms): 10 to 17 s each on 16 vCPUs (AMD EPYC).", "r²SCAN+rVV10 relaxation of a slab in our DFT code, 5 runs (108 to 233 atoms): 58 to 1,413 s each on 16 vCPUs (AMD EPYC, Intel Xeon).", "r²SCAN+rVV10 single point of a slab in our DFT code, 5 runs (108 to 233 atoms): 35 to 419 s each on 16 vCPUs (AMD EPYC, Intel Xeon)."]}